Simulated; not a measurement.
{"reaction": "NiCl2 + HBr → NiBrCl + HCl", "what": "Protolysis in the gas: the Br of HBr takes the place of Cl on Ni, and that leaves with its H.", "about": "One reaction of two uncharged molecules in the gas. The first is a precursor for atomic layer or chemical vapour deposition, a fragment of one or the product of its earlier exchanges, and the other a co-reactant, etchant, by-product or radical that it may meet. Such reactions run where doses overlap, and are only analogues of those on a surface. The reaction was listed by rule, so the same pair may react faster in another way, and its molecules may never have been made. Each is taken as a monomer, though some, such as BH3 and many of Al's, dimerise. Formulas show which atoms are joined, and no multiple bonds.", "method": {"program": "PySCF 2.15.1, in Gaussian basis sets with density fitting. Elements beyond Kr have scalar-relativistic core potentials, and lighter ones no relativity.", "search": "The learned potential OrbMol-v2 searched each molecule's shapes, conformers and spins. It sought the path from random guesses with the bonds half made, and by drawing the free molecules together, and followed each saddle down on both sides. Isomers of one complex are taken to interconvert freely.", "structures": "The lowest few forms of each molecule and the lowest path's saddles were relaxed in ωB97X-D3(BJ), in def2-TZVP with def2-SVP on C and H. So were that path's intermediates, and the reactants' complex and the deepest one where the potential binds them by over 34 kJ/mol, in one whole spin. That functional also gave the harmonic vibrations (by finite differences), the dipoles, the Mayer bond orders and the Hirshfeld charges, whose free atoms are spherical, spin-restricted Hartree–Fock ones.", "energies": "Single points on those structures in def2-TZVPD, with no counterpoise correction. ωB97M-V is the main method, and each molecule has the spin that is lowest in it. Open shells are unrestricted, and so is a singlet saddle, pair's complex or molecule with a partly filled d shell, where ωB97X-D3(BJ) finds that lower. Those states were tested for stability only in that functional, from which the others start. The d⁰ molecules of Cr, Ru and Os were tested too, unless a doubt says otherwise, but are taken as open shells only where all four functionals prefer that by 8 kJ/mol or more, since exact exchange favours it. Other singlet molecules are restricted and untested. r²SCAN has no exact exchange, and usually puts barriers too low. Spin–orbit coupling is left out, but for the levels of free O, OH and halogen atoms, which are from separate first-order PBE0 runs in our DFT code.", "CCSD(T)": "On restricted Hartree–Fock orbitals with a frozen core, in def2-TZVPP, plus MP2's change on going to def2-QZVPP. It isn't extrapolated to a complete basis. Transition metals' outer s and p shells, and the d shells of Ga to Br and In to I, are correlated in these valence bases with no counterpoise correction, which overbinds their saddles and complexes (by up to 26 kJ/mol, or 39%, in a few tests in MP2).", "thermal_terms": "Ideal gases at 1 bar, of rigid rotors with unscaled harmonic vibrations, each in one conformer. The entropy of modes under about 100 cm⁻¹ is damped by Grimme's formula. All the methods share these terms.", "rates": "Transition-state theory from the free reactants over each saddle, with Eckart's tunnelling. That is in series with their meeting, as hard spheres 5 Å across, and with the products' parting, by detailed balance with such a meeting (or for a single product, with its falling apart at kT/h). They're forward rates, in the limit of high pressure, with any complex in a steady state. An error of 10 kJ/mol changes one eightfold at 300 °C. The shared entropies' error can be tenfold too, and isn't in the spread."}, "known_errors": ["Against measurements on small molecules, ωB97M-V missed three of our five marks. Its reaction enthalpies are off by 7 kJ/mol on average (8%) in 27 cases with no transition metal, which passed, and by 20 (24%) in 14 with one, which missed. Its 16 rates of abstraction are off threefold on average, which passed. Its 12 other rates are off twentyfold, and their changes between like cases by 106%, which missed. The worst are its only two of transition metals: Ti(NMe2)4 with NH3 is ten million times too slow, for no known reason, and Fe(CO)4 with H2, which changes spin, 20,000 times too fast. Its 20 activation energies are off by 7 kJ/mol (42%), which missed. In that order CCSD(T), which lacks that Ti case, is off by 6%, 16%, elevenfold, eightfold and 21%. Four more cases have no calculated rate. Nearly all the rates are of silanes and germanes, and none is of Mo, W, Ru, Rh or Ir, nor of an exchange between centres, a silylation, an addition to an oxo or a transfer of O.", "In 47 random cases with a rate, most of them small, a separate search from other random starts gave one over ten times higher in 1 (2%), by 300,000 times, and over ten times lower in 2.", "DFT refines only the potential's lowest saddle for a stage, unless that fails. "], "molecules": {"NiCl2": {"spin": "triplet", "reacting_bonds": ["Ni–Cl 2.07 Å, order 1.15"], "charges_e": ["Ni +0.41"], "dipole_D": 0.01, "symmetry_number": 2}, "HBr": {"spin": "singlet", "reacting_bonds": ["H–Br 1.42 Å, order 0.99"], "dipole_D": 0.95, "symmetry_number": 1}, "NiBrCl": {"spin": "triplet", "reacting_bonds": ["Ni–Br 2.20 Å, order 1.19"], "charges_e": ["Ni +0.38"], "dipole_D": 0.29, "symmetry_number": 1}, "HCl": {"spin": "singlet", "reacting_bonds": ["H–Cl 1.28 Å, order 0.99"], "dipole_D": 1.26, "symmetry_number": 1}}, "reaction_enthalpy_at_298_K_kJ_mol": {"ωB97M-V": -12.6, "PW6B95-D3(BJ)": -14.3, "PBE0-D3(BJ)": -14.5, "r²SCAN-D4": -13.8, "CCSD(T)": -13.5, "range": "1.9 kJ/mol, 14% of their mean size", "signs": "agree"}, "of_which_zero_point_kJ_mol": 1.0, "reaction_entropy_at_298_K_J_mol_K": 4.2, "ωB97M-V_reaction_free_energy_at_1_bar_kJ_mol": {"100 °C": -14.1, "200 °C": -14.5, "300 °C": -14.8, "400 °C": -15.1}, "paths": [{"whole_spin": "triplet", "tries": 192, "path": "The lowest found. A lower one may exist.", "stages": [{"saddle_between": "the reactants' complex and the products' complex, by descents in DFT", "imaginary_mode_cm-1": "576i", "enthalpy_over_the_free_reactants_at_298_K_kJ_mol": {"ωB97M-V": -23.2, "PW6B95-D3(BJ)": -28.6, "PBE0-D3(BJ)": -39.2, "r²SCAN-D4": -41.2, "CCSD(T)": -16.7, "range": "24.5 kJ/mol, 82% of their mean size", "signs": "agree"}, "of_which_zero_point_kJ_mol": -3.1, "entropy_at_298_K_J_mol_K": -115.4, "parting": ["Ni–Cl 2.26 Å, order 0.67", "H–Br 1.66 Å, order 0.51"], "forming": ["Ni–Br 2.43 Å, order 0.62", "H–Cl 1.61 Å, order 0.40"], "charge_on_the_first_reactants_atoms_e": -0.03, "spin_on_them": 1.91, "structure_Å": "Ni 0.00 0.00 0.00; Cl 0.69 1.95 0.90; Cl 0.41 -2.04 -0.10; Br -0.62 1.40 -1.89; H 0.09 2.15 -0.59"}], "lowest_complexes_found": [{"what": "the products' complex", "enthalpy_over_the_free_reactants_at_298_K_kJ_mol": {"ωB97M-V": -48.6, "PW6B95-D3(BJ)": -47.1, "PBE0-D3(BJ)": -50.9, "r²SCAN-D4": -48.2, "range": "3.8 kJ/mol, 8% of their mean size", "signs": "agree"}, "entropy_at_298_K_J_mol_K": -104.4, "parting": ["Ni–Cl 2.43 Å, order 0.39", "H–Br 2.85 Å, order 0.03"], "forming": ["Ni–Br 2.26 Å, order 1.00", "H–Cl 1.29 Å, order 0.94"], "charge_on_the_first_reactants_atoms_e": 0.11, "spin_on_them": 1.88}, {"what": "the reactants' complex", "enthalpy_over_the_free_reactants_at_298_K_kJ_mol": {"ωB97M-V": -38.5, "PW6B95-D3(BJ)": -37.1, "PBE0-D3(BJ)": -40.4, "r²SCAN-D4": -38.6, "range": "3.3 kJ/mol, 9% of their mean size", "signs": "agree"}, "entropy_at_298_K_J_mol_K": -104.0, "parting": ["Ni–Cl 2.12 Å, order 0.99", "H–Br 1.43 Å, order 0.95"], "forming": ["Ni–Br 2.53 Å, order 0.42", "H–Cl 2.94 Å, order 0.00"], "charge_on_the_first_reactants_atoms_e": -0.25, "spin_on_them": 1.93}]}], "rates": {"°C": [100, 200, 300, 400], "log10_rate_constant_cm3_per_molecule_and_s": {"ωB97M-V": [-9.7, -9.9, -10.1, -10.3], "PW6B95-D3(BJ)": [-9.5, -9.6, -9.8, -9.9], "PBE0-D3(BJ)": [-9.5, -9.5, -9.5, -9.5], "r²SCAN-D4": [-9.5, -9.5, -9.5, -9.5], "CCSD(T)": [-10.2, -10.5, -10.6, -10.7], "range": [0.7, 1.0, 1.1, 1.2]}, "ωB97M-V_log10_chance_per_collision": [-0.2, -0.4, -0.7, -0.9], "ωB97M-V_limited_at_300_°C_by": "a saddle", "ωB97M-V_tunnelling_factor_at_the_highest_saddle": [1.0, 1.0, 1.0, 1.0]}, "doubts": ["Some of these results are doubtful; see the notes after them."], "notes_on_the_results": {"doubts": ["CCSD(T) is unsure for the triplet saddle, whose T1 diagnostic is 0.072.", "Its highest saddle lies below the free reactants in electronic energy, where transition-state theory overstates the rate. No barrier was sought on the way into the complex before it."]}, "run_times": ["search over shapes, conformers and spins, with the learned potential OrbMol-v2, 4 runs (2 to 3 atoms): 10 to 14 s each on 4 vCPUs (AMD EPYC, Intel Xeon).", "ωB97X-D3(BJ) relaxations and vibrations, and single points in four functionals, in PySCF, 2 runs (3 atoms): 596 to 1,277 s each on 16 vCPUs (AMD EPYC, Intel Xeon).", "ωB97X-D3(BJ) relaxations and vibrations, and single points in four functionals, in PySCF, 2 runs (2 atoms): 8 to 10 s each on 4 vCPUs (AMD EPYC).", "search for a reaction's path, with the learned potential OrbMol-v2, 2 runs (5 atoms): 127 to 194 s each on 16 vCPUs (AMD EPYC).", "ωB97X-D3(BJ) saddle search and vibrations, and single points in four functionals, in PySCF (5 atoms): 2,462 s on 8 vCPUs (Intel Xeon).", "ωB97X-D3(BJ) relaxation of a complex, its vibrations, and single points in four functionals, in PySCF, 2 runs (5 atoms): 519 to 859 s each on 8 vCPUs (AMD EPYC).", "CCSD(T) in a triple-zeta basis, and MP2 in that and a quadruple-zeta one, in PySCF (5 atoms): 4,424 s on 16 vCPUs (AMD EPYC).", "CCSD(T) in a triple-zeta basis, and MP2 in that and a quadruple-zeta one, in PySCF, 2 runs (3 atoms): 350 to 410 s each on 8 vCPUs (AMD EPYC).", "CCSD(T) in a triple-zeta basis, and MP2 in that and a quadruple-zeta one, in PySCF, 2 runs (2 atoms): 4 to 6 s each on 4 vCPUs (AMD EPYC)."]}